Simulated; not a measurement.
{"material": "R-3m B(10-11) on P-3m1 MgBe₂N₂(0001)", "family": "junctions of semiconductors and insulators", "design": {"substrate": "MgBe2N2", "film": "B", "fit": 1}, "method": "One abrupt interface between two stoichiometric slabs in vacuum, at 0 K, with the film strained to the substrate. Indices are on the axes of each space group's standard setting. Each crystal was relaxed beforehand in r²SCAN+rVV10 in VASP. The learned potential PET-MAD ranked its faces and endings, and with D3 chose the arrangement, and but for magnetic metals and some other magnets set the film's thinning and inner displacements and each slab's far face, which DFT holds as they are. r²SCAN+rVV10 in our DFT code (PAW, 480 eV, dipole correction) relaxed up to 6 Å on each side of the interface, and the same atoms of each slab alone, for up to three pairs of endings. The values are those of the pair with the highest work of separation less the cost of its two cuts, which is the potential's less what the bare slabs gain in DFT. Band edges are those of the unstrained bulk crystals in HSE06, plus any spin–orbit shift from r²SCAN in VASP, lined up by the atoms' potentials in each slab's middle, and followed to the interface along any field there.", "check_against_measurements": {"summary": "The valence offsets were compared with published measurements on 103 pairs, whatever face was measured, and the conduction offsets on 40, many of them derived from measured gaps. They were 0.91 and 0.93 eV off (root mean square). Half of the valence offsets were within 0.38 eV, but 19 missed by over 1 eV, and the worst by 3.9 eV. Sorted afterwards, those with a face that is said to be made neutral by a partly filled plane, or with a warning of a field, did no better than predicting no change, and those with a gap of over 6 eV were about 1.2 eV off. The work and the dipole are unchecked. About a fifth of the library was added after this comparison: most of its magnets, ordered alloys and semimetals, every crystal of over 24 atoms, and those with Pr, Nd or a noble gas.", "properties": {"valence offset": {"bar": "missed, with a mean error in a change of 0.92 eV, against a bar of 0.35 and 1.76 for predicting no change", "least_change_taken_as_resolved": "0.95 eV"}, "conduction offset": {"bar": "missed, with a mean error in a change of 0.70 eV, against a bar of 0.35 and 1.42 for predicting no change", "least_change_taken_as_resolved": "0.95 eV"}}}, "known_limit": "Our DFT code often warns that a k-mesh, which is shifted off Γ, lacks the crystal's symmetry. For 107 bulk crystals with that warning, the HSE06 gaps were within 0.1 eV of VASP's. Its effect on the slabs is untested.", "warnings": ["Nothing tests how far the two crystals would react in time, or whether this interface could be grown. Other faces, endings or oxygen contents can give very different values."], "caution": "Some of these results are doubtful; see the notes after them.", "substrate": {"formula": "MgBe2N2", "space_group": "P-3m1", "lattice_lengths_A": [2.937, 2.937, 5.053], "face": "(0001)", "cells_in_the_ending": 1, "outer_planes_before_relaxing": "Be, N at 0.5 Å, Mg at 1.9 Å", "on_the_relaxed_bare_face": "each element's outermost atom lies at a depth of 0.0 Å for Be, 0.3 Å for N and 1.8 Å for Mg", "hse06_gap_eV": 5.43, "r2scan_rvv10_gap_without_spin_orbit_coupling_eV": 4.77, "spin_orbit_coupling_included": false, "bare_ionisation_energy_eV": 5.26, "bare_electron_affinity_eV": -0.17}, "film": {"formula": "B", "space_group": "R-3m", "lattice_lengths_A": [4.896, 4.896, 12.508], "face": "(10-11)", "cells_in_the_ending": 1, "outer_planes_before_relaxing": "B₂, B₂ at 0.6 Å, B₄ at 1.5 Å, B₂ at 2.4 Å", "note": "The lattice lengths are the unstrained crystal's, and the bare levels the strained film's.", "hse06_gap_eV": 2.05, "r2scan_rvv10_gap_without_spin_orbit_coupling_eV": 1.59, "spin_orbit_coupling_included": false, "bare_ionisation_energy_eV": 5.44, "bare_electron_affinity_eV": 3.38}, "fit": "1 cell of B(10-11) on 3 of MgBe₂N₂(0001), with [01-1-1] along [1-100], in 22.4 Å² and 108 atoms; the film is strained by +3.9% and +0.1% in the plane and −0.5% along its normal", "values": {"valence_offset_eV": 2.63, "conduction_offset_eV": -0.75, "work_of_separation_J_per_m2": 1.64, "shortest_distance_across_A": 1.61, "interface_dipole_eV": 2.8, "alignment": "straddling (type I), with the lower conduction edge in B and the higher valence edge in B"}, "standard_errors": {"valence_offset_eV": 0.09, "conduction_offset_eV": 0.09, "interface_dipole_eV": 0.09}, "definitions": {"valence_offset_eV": "The film's valence edge less the substrate's.", "conduction_offset_eV": "The film's conduction edge less the substrate's.", "work_of_separation_J_per_m2": "The energy to part the interface into two relaxed slabs, with the film still strained.", "shortest_distance_across_A": "The shortest distance between an atom of the substrate and one of the film.", "interface_dipole_eV": "How far joining raises the film's levels against the substrate's, from where a common vacuum level puts them.", "standard_errors": "Rough allowances for tied endings, a field in a slab, charge in r²SCAN's bands or a semimetal's gap on the k-mesh. They aren't statistical, and leave out the method's own error."}, "search": ["the learned potential PET-MAD, with D3's dispersion, relaxed 32 placings, and has a work of separation of 2.71 J/m² for this one", "MgBe₂N₂ ends, before relaxing and in one cell of its face, in Be, N at 0.5 Å, Mg at 1.9 Å", "B ends, before relaxing and in one cell of its face, in B₂, B₂ at 0.6 Å, B₄ at 1.5 Å, B₂ at 2.4 Å"], "other_endings": [], "bonding": "shortest distance across 1.61 Å (B–N, the film's atom first); contacts within 1.17 times their covalent radii and 0.7 Å of both atoms' shortest: B–N 8.9 per nm² at 1.61–1.63 Å, B–Be 13.4 per nm² at 1.93–1.95 Å", "structure": {"cell_A": [[0.0, 5.087, 0.0], [-4.406, -2.544, 0.0], [0.0, 0.0, 48.0]], "symbols": "Be N Mg N Be Be N Mg N Be Be N Mg N Be Be N Mg N Be Be N Mg N Be Be N Mg N Be Be N Mg N Be Be N Mg N Be Be N Mg N Be Be N Mg N Be Be N Mg N Be Be N Mg N Be B B B B B B B B B B B B B B B B B B B B B B B B B B B B B B B B B B B B B B B B B B B B B B B B", "substrate_atoms": 60, "positions_from_the_learned_potential_A": [[-1.47, 0.85, 6.66], [-2.94, 1.7, 7.0], [-2.93, 0.0, 8.45], [-1.46, 0.85, 9.85], [-2.93, 1.7, 10.32], [-1.47, 0.85, 11.62], [-2.94, 1.7, 12.1], [-2.94, 0.0, 13.49], [-1.47, 0.85, 14.89], [-2.94, 1.7, 15.37], [-1.47, 0.85, 16.67], [-2.94, 1.7, 17.15], [-2.94, 0.0, 18.55], [-1.47, 0.85, 19.94], [-2.94, 1.7, 20.42], [-1.47, 0.85, 21.7], [-2.94, 1.68, 22.21], [-2.93, -0.01, 23.55], [-1.5, 0.85, 25.27], [-2.97, 1.86, 25.54], [-2.93, 3.39, 6.66], [-4.4, -0.85, 7.0], [-4.4, 2.55, 8.45], [-2.93, 3.39, 9.85], [-4.4, -0.85, 10.32], [-2.94, -1.7, 11.62], [-0.0, 1.7, 12.1], [0.0, 0.0, 13.49], [-2.94, -1.7, 14.89], [-0.0, 1.7, 15.37], [-2.94, -1.7, 16.67], [-0.0, 1.7, 17.15], [0.0, 0.0, 18.55], [-2.94, -1.7, 19.94], [-0.0, 1.7, 20.42], [-2.94, -1.7, 21.7], [-0.01, 1.7, 22.2], [-4.39, 2.53, 23.55], [-2.93, 3.39, 24.74], [-4.26, -0.94, 25.4], [-4.4, 0.85, 6.66], [-1.47, 4.24, 7.0], [-1.46, 2.55, 8.45], [-4.4, 0.85, 9.85], [-1.47, -0.85, 10.32], [-0.0, 3.39, 11.62], [-1.47, 4.24, 12.1], [-1.47, 2.54, 13.49], [-0.0, 3.39, 14.89], [-1.47, 4.24, 15.37], [-0.0, 3.39, 16.67], [-1.47, 4.24, 17.15], [-1.47, 2.54, 18.55], [-0.0, 3.39, 19.94], [-1.47, 4.24, 20.42], [-0.0, 3.39, 21.69], [-1.46, -0.84, 22.21], [-1.49, 2.56, 23.56], [-0.01, 3.42, 25.21], [-1.63, -0.89, 25.56], [-0.96, 1.9, 41.34], [-0.17, 3.27, 41.31], [-1.95, 3.39, 40.91], [-3.59, -0.75, 40.91], [-2.1, 1.76, 40.07], [-0.52, 0.85, 40.07], [-3.48, 0.85, 40.0], [-0.62, 4.28, 40.0], [-3.74, -0.72, 39.13], [-1.84, 3.28, 39.13], [-1.05, 1.74, 38.66], [-0.16, 3.3, 38.55], [-2.55, -0.84, 37.58], [-1.64, 0.73, 37.46], [-3.39, 0.63, 36.98], [-0.84, 4.25, 36.99], [-3.63, -0.93, 36.14], [-2.08, 3.27, 36.14], [-0.63, 0.71, 36.06], [-2.17, 1.6, 36.06], [-0.87, 4.23, 35.22], [-3.41, 0.62, 35.22], [-2.61, -0.94, 34.72], [-1.71, 0.61, 34.62], [-4.07, 1.62, 33.59], [-3.17, 3.17, 33.49], [-0.5, 0.54, 32.99], [-2.37, 1.61, 32.99], [-0.74, 4.07, 32.14], [-3.6, 0.63, 32.14], [-2.15, 3.16, 32.07], [-3.69, -1.04, 32.07], [-2.39, 1.6, 31.22], [-0.53, 0.52, 31.22], [-4.13, 1.51, 30.74], [-3.23, 3.07, 30.63], [-1.21, 1.48, 29.64], [-0.3, 3.05, 29.53], [-2.02, 2.95, 29.07], [-3.94, -1.03, 29.08], [-2.28, 1.38, 28.18], [-0.75, 0.51, 28.19], [-3.69, 0.48, 28.13], [-0.82, 3.93, 28.12], [-3.81, -1.15, 27.38], [-2.17, 2.98, 27.35], [-1.23, 1.41, 26.75], [-0.32, 2.97, 26.71]], "relaxed_positions_A": [[-1.47, 0.85, 6.66], [-2.94, 1.7, 7.0], [-2.93, 0.0, 8.45], [-1.46, 0.85, 9.85], [-2.93, 1.7, 10.32], [-1.47, 0.85, 11.62], [-2.94, 1.7, 12.1], [-2.94, 0.0, 13.49], [-1.47, 0.85, 14.89], [-2.94, 1.7, 15.37], [-1.47, 0.85, 16.67], [-2.94, 1.7, 17.15], [-2.94, 0.0, 18.55], [-1.47, 0.85, 19.94], [-2.94, 1.7, 20.42], [-1.47, 0.85, 21.71], [-2.94, 1.68, 22.2], [-2.93, 0.01, 23.59], [-1.49, 0.85, 25.23], [-2.95, 1.9, 25.58], [-2.93, 3.39, 6.66], [-4.4, -0.85, 7.0], [-4.4, 2.55, 8.45], [-2.93, 3.39, 9.85], [-4.4, -0.85, 10.32], [-2.94, -1.7, 11.62], [0.0, 1.7, 12.1], [0.0, 0.0, 13.49], [-2.94, -1.7, 14.89], [0.0, 1.7, 15.37], [-2.94, -1.7, 16.67], [0.0, 1.7, 17.15], [0.0, 0.0, 18.55], [-2.94, -1.7, 19.94], [0.0, 1.7, 20.42], [-2.94, -1.69, 21.74], [-0.01, 1.7, 22.19], [-4.4, 2.53, 23.59], [-2.93, 3.39, 24.71], [-4.21, -0.98, 25.45], [-4.4, 0.85, 6.66], [-1.47, 4.24, 7.0], [-1.46, 2.55, 8.45], [-4.4, 0.85, 9.85], [-1.47, -0.85, 10.32], [0.0, 3.39, 11.62], [-1.47, 4.24, 12.1], [-1.47, 2.54, 13.49], [0.0, 3.39, 14.89], [-1.47, 4.24, 15.37], [0.0, 3.39, 16.67], [-1.47, 4.24, 17.15], [-1.47, 2.54, 18.55], [0.0, 3.39, 19.94], [-1.47, 4.24, 20.42], [-0.0, 3.39, 21.71], [-1.45, -0.84, 22.2], [-1.46, 2.54, 23.6], [-0.01, 3.42, 25.21], [-1.65, -0.91, 25.57], [-1.0, 1.88, 41.37], [-0.21, 3.26, 41.34], [-1.99, 3.37, 40.94], [-3.63, -0.77, 40.94], [-2.14, 1.75, 40.1], [-0.55, 0.83, 40.1], [-3.51, 0.83, 40.03], [-0.66, 4.27, 40.03], [-3.77, -0.73, 39.16], [-1.88, 3.26, 39.16], [-1.09, 1.73, 38.69], [-0.19, 3.28, 38.58], [-2.59, -0.86, 37.61], [-1.68, 0.71, 37.49], [-3.43, 0.62, 37.02], [-0.88, 4.23, 37.02], [-3.67, -0.94, 36.17], [-2.12, 3.25, 36.17], [-0.66, 0.7, 36.1], [-2.21, 1.58, 36.09], [-0.9, 4.22, 35.25], [-3.45, 0.6, 35.25], [-2.65, -0.95, 34.75], [-1.75, 0.59, 34.65], [-4.11, 1.61, 33.62], [-3.21, 3.15, 33.52], [-0.54, 0.53, 33.02], [-2.4, 1.6, 33.02], [-0.78, 4.05, 32.17], [-3.64, 0.62, 32.17], [-2.19, 3.15, 32.1], [-3.73, -1.05, 32.1], [-2.43, 1.58, 31.25], [-0.57, 0.51, 31.25], [-4.17, 1.49, 30.76], [-3.27, 3.04, 30.64], [-1.23, 1.49, 29.66], [-0.33, 3.04, 29.55], [-2.06, 2.93, 29.04], [-3.96, -1.05, 29.07], [-2.3, 1.37, 28.19], [-0.78, 0.5, 28.19], [-3.71, 0.47, 28.14], [-0.85, 3.92, 28.13], [-3.86, -1.15, 27.35], [-2.15, 2.94, 27.29], [-1.25, 1.43, 26.74], [-0.35, 2.95, 26.71]], "largest_force_eV_per_A": 0.018}, "notes_on_the_results": {"warnings": ["The slab of MgBe₂N₂ carries a field, by which its levels are put 0.26 eV lower at the interface than in its middle. The values are less sure for that.", "The slab of B carries a field, by which its levels are put 0.55 eV lower at the interface than in its middle. The values are less sure for that.", "Alone, the slab of B has states deep in its gap, as a face that isn't fully reconstructed does. Its bare levels, the dipole and the work may therefore be far from a real surface's, and so may the line-up where the crystals hardly bond.", "The joined cell has next to no gap in r²SCAN, so the offsets depend on how the states there are filled."]}, "run_times": ["structure search with the learned potential PET-MAD and D3 (108 atoms): 251 s on 16 vCPUs (AMD EPYC).", "r²SCAN+rVV10 potentials and edges of a bulk crystal in our DFT code, 2 runs (5 to 12 atoms): 4 s each on 16 vCPUs (AMD EPYC).", "HSE06 band edges of a bulk crystal in our DFT code, 2 runs (5 to 12 atoms): 5 to 7 s each on 16 vCPUs (AMD EPYC, Intel Xeon).", "r²SCAN+rVV10 relaxation of a slab in our DFT code (108 atoms): 1,273 s on 16 vCPUs (Intel Xeon).", "r²SCAN+rVV10 single point of a slab in our DFT code, 3 runs (48 to 108 atoms): 19 to 94 s each on 16 vCPUs (AMD EPYC, Intel Xeon).", "r²SCAN+rVV10 relaxation of a slab in our DFT code, 2 runs (48 to 60 atoms): 50 to 51 s each on 16 vCPUs (Intel Xeon)."]}